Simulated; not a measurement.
{"series": "Ni clusters on bare β-Si₃N₄(0001)", "what_changes": "the number of atoms", "about": "These values are gathered from the members' own records, and the series may have further members that aren't given here. A pair of members is compared in the methods that have both. The methods disagree on it if two put it in opposite orders, each by more than any stated margin, and it's otherwise too close to tell if one is within that margin. Signs are counted likewise. A percentage is null where the mean size is within the margin. Agreement between methods doesn't show that they're right.", "quantities": [{"quantity": "binding of the last atom, against a lone adatom, in eV", "methods_and_checks": ["Slab DFT in our DFT code, on the lowest flat and heaped clusters that a search with learned potentials and DFT found. Each semilocal method relaxed those, and any hybrid's or VASP's values are single points. A positive binding is a gain. One that breaks or much stretches a bond of the slab counts as reacted, and is used only where no other was found, or where most clusters react. A cluster is heaped if an atom sits on top of others, or stands over 1.2 Å above one and clearly further from the slab, so an upright one counts. Any other is called flat, and can be tilted, puckered or even three-dimensional. Either may be a saddle. This method missed our own marks against measurements. In r²SCAN+rVV10, dimers' binding on metals had a median error of 47% (0.09 eV; always guessing the measured median gives 34%), too strong in 6 of 14, with the right sign in 10 of 11 changes over 0.1 eV. Lone atoms' binding, nearly all on metals, had a median error of 26% (0.53 eV; always guessing the measured median gives 15%), too strong in 21 of 26, with the right sign in 48 of 62 changes over 0.1 eV. Whether the flat cluster of six is the lower gave the observed wetting in 50 of 59 pairs, and wrongly said 'wets' in 9 and 'does not wet' in 0, while guessing that metals alone are wetted gets 50. No nitride, silica or passivated face was among these. The search can miss a form's lowest cluster, and the slab, its mesh or a sheet's cell can be too small. A search of twice the effort from another seed, on 25 random pairs whose surface mostly stays intact, ended over 0.1 eV lower for 8 of 129 structures and as much higher for 1 (by at most 1.2 eV, or 11% of that one's binding against free atoms). It found 6 forms that the first hadn't, and missed 3. With a denser mesh (and a metal one layer thicker) or a wider sheet, the binding per atom of 12 clusters of four against free atoms moved by at most 0.09 eV (2%). Heaped less flat moved by at most 0.11 eV (10% of its mean size), but for one case whose new search missed the lowest heap, by 2.0 eV."], "members": [{"member": "2 atoms", "note": "Its own record lists doubts.", "r²SCAN+rVV10": 0.05, "PBEsol": -0.08, "rev-vdW-DF2": 0.08, "HSE06+D3(BJ)": 0.06}, {"member": "3 atoms", "note": "Its own record lists doubts.", "r²SCAN+rVV10": 0.32, "PBEsol": -0.16, "rev-vdW-DF2": 0.08}, {"member": "4 atoms", "note": "Its heaped form reaches 1.1 Å deeper than the flat one, into the surface or a hollow of it, and so isn't a mound on top. Its own record lists doubts.", "r²SCAN+rVV10": 0.26, "PBEsol": 0.06, "rev-vdW-DF2": 0.06}, {"member": "5 atoms", "note": "Its own record lists doubts.", "r²SCAN+rVV10": -0.45, "rev-vdW-DF2": -0.13}, {"member": "6 atoms", "note": "Its own record lists doubts.", "r²SCAN+rVV10": 0.06, "rev-vdW-DF2": -0.1}], "agreement": {"margin": 0.05, "all methods": {"on_each_member's_sign": {"agree": 2, "disagree": 3}, "on_each_pair's_order": {"agree": 5, "disagree": 2, "too_close_to_tell": 3}}, "rev-vdW-DF2 against r²SCAN+rVV10": {"on_each_member's_sign": {"agree": 3, "disagree": 1, "too_close_to_tell": 1}, "on_each_pair's_order": {"agree": 5, "disagree": 0, "too_close_to_tell": 5}, "mean_difference": -0.05, "mean_absolute_difference_as_percent_of_the_mean_size": 83.3, "mean_absolute_difference_in_changes_between_members_as_percent_of_their_mean_size": 77.1}, "PBEsol against r²SCAN+rVV10": {"on_each_member's_sign": {"agree": 1, "disagree": 1, "too_close_to_tell": 1}, "on_each_pair's_order": {"agree": 1, "disagree": 2}, "mean_difference": -0.27, "mean_absolute_difference_as_percent_of_the_mean_size": 128.6, "mean_absolute_difference_in_changes_between_members_as_percent_of_their_mean_size": 129.6}}}, {"quantity": "energy per atom over the bulk metal, in eV", "methods_and_checks": ["Slab DFT in our DFT code, on the lowest flat and heaped clusters that a search with learned potentials and DFT found. Each semilocal method relaxed those, and any hybrid's or VASP's values are single points. A positive binding is a gain. One that breaks or much stretches a bond of the slab counts as reacted, and is used only where no other was found, or where most clusters react. A cluster is heaped if an atom sits on top of others, or stands over 1.2 Å above one and clearly further from the slab, so an upright one counts. Any other is called flat, and can be tilted, puckered or even three-dimensional. Either may be a saddle. This method missed our own marks against measurements. In r²SCAN+rVV10, dimers' binding on metals had a median error of 47% (0.09 eV; always guessing the measured median gives 34%), too strong in 6 of 14, with the right sign in 10 of 11 changes over 0.1 eV. Lone atoms' binding, nearly all on metals, had a median error of 26% (0.53 eV; always guessing the measured median gives 15%), too strong in 21 of 26, with the right sign in 48 of 62 changes over 0.1 eV. Whether the flat cluster of six is the lower gave the observed wetting in 50 of 59 pairs, and wrongly said 'wets' in 9 and 'does not wet' in 0, while guessing that metals alone are wetted gets 50. No nitride, silica or passivated face was among these. The search can miss a form's lowest cluster, and the slab, its mesh or a sheet's cell can be too small. A search of twice the effort from another seed, on 25 random pairs whose surface mostly stays intact, ended over 0.1 eV lower for 8 of 129 structures and as much higher for 1 (by at most 1.2 eV, or 11% of that one's binding against free atoms). It found 6 forms that the first hadn't, and missed 3. With a denser mesh (and a metal one layer thicker) or a wider sheet, the binding per atom of 12 clusters of four against free atoms moved by at most 0.09 eV (2%). Heaped less flat moved by at most 0.11 eV (10% of its mean size), but for one case whose new search missed the lowest heap, by 2.0 eV."], "members": [{"member": "2 atoms", "note": "Its own record lists doubts.", "r²SCAN+rVV10": 0.36, "PBEsol": 0.38, "rev-vdW-DF2": 0.3}, {"member": "3 atoms", "note": "Its own record lists doubts.", "r²SCAN+rVV10": 0.26, "PBEsol": 0.42, "rev-vdW-DF2": 0.29}, {"member": "4 atoms", "note": "Its heaped form reaches 1.1 Å deeper than the flat one, into the surface or a hollow of it, and so isn't a mound on top. Its own record lists doubts.", "r²SCAN+rVV10": 0.23, "PBEsol": 0.39, "rev-vdW-DF2": 0.29}, {"member": "5 atoms", "note": "Its own record lists doubts.", "r²SCAN+rVV10": 0.35, "rev-vdW-DF2": 0.33}, {"member": "6 atoms", "note": "Its own record lists doubts.", "r²SCAN+rVV10": 0.35, "PBEsol": 0.42, "rev-vdW-DF2": 0.35}], "agreement": {"margin": 0.04, "all methods": {"on_each_member's_sign": {"agree": 5, "disagree": 0}, "on_each_pair's_order": {"agree": 0, "disagree": 0, "too_close_to_tell": 10}}, "rev-vdW-DF2 against r²SCAN+rVV10": {"on_each_member's_sign": {"agree": 5, "disagree": 0}, "on_each_pair's_order": {"agree": 2, "disagree": 0, "too_close_to_tell": 8}, "mean_difference": 0.002, "mean_absolute_difference_as_percent_of_the_mean_size": 11.0, "mean_absolute_difference_in_changes_between_members_as_percent_of_their_mean_size": 82.9}, "PBEsol against r²SCAN+rVV10": {"on_each_member's_sign": {"agree": 4, "disagree": 0}, "on_each_pair's_order": {"agree": 0, "disagree": 0, "too_close_to_tell": 6}, "mean_difference": 0.103, "mean_absolute_difference_as_percent_of_the_mean_size": 34.2, "mean_absolute_difference_in_changes_between_members_as_percent_of_their_mean_size": 106.3}}}, {"quantity": "heaped less flat, for the whole cluster (positive if flat is lower), in eV", "methods_and_checks": ["Slab DFT in our DFT code, on the lowest flat and heaped clusters that a search with learned potentials and DFT found. Each semilocal method relaxed those, and any hybrid's or VASP's values are single points. A positive binding is a gain. One that breaks or much stretches a bond of the slab counts as reacted, and is used only where no other was found, or where most clusters react. A cluster is heaped if an atom sits on top of others, or stands over 1.2 Å above one and clearly further from the slab, so an upright one counts. Any other is called flat, and can be tilted, puckered or even three-dimensional. Either may be a saddle. This method missed our own marks against measurements. In r²SCAN+rVV10, dimers' binding on metals had a median error of 47% (0.09 eV; always guessing the measured median gives 34%), too strong in 6 of 14, with the right sign in 10 of 11 changes over 0.1 eV. Lone atoms' binding, nearly all on metals, had a median error of 26% (0.53 eV; always guessing the measured median gives 15%), too strong in 21 of 26, with the right sign in 48 of 62 changes over 0.1 eV. Whether the flat cluster of six is the lower gave the observed wetting in 50 of 59 pairs, and wrongly said 'wets' in 9 and 'does not wet' in 0, while guessing that metals alone are wetted gets 50. No nitride, silica or passivated face was among these. The search can miss a form's lowest cluster, and the slab, its mesh or a sheet's cell can be too small. A search of twice the effort from another seed, on 25 random pairs whose surface mostly stays intact, ended over 0.1 eV lower for 8 of 129 structures and as much higher for 1 (by at most 1.2 eV, or 11% of that one's binding against free atoms). It found 6 forms that the first hadn't, and missed 3. With a denser mesh (and a metal one layer thicker) or a wider sheet, the binding per atom of 12 clusters of four against free atoms moved by at most 0.09 eV (2%). Heaped less flat moved by at most 0.11 eV (10% of its mean size), but for one case whose new search missed the lowest heap, by 2.0 eV."], "members": [{"member": "3 atoms", "note": "Its own record lists doubts.", "r²SCAN+rVV10": 3.58}, {"member": "4 atoms", "note": "Its heaped form reaches 1.1 Å deeper than the flat one, into the surface or a hollow of it, and so isn't a mound on top. Its own record lists doubts.", "r²SCAN+rVV10": 0.93, "PBEsol": 1.07, "rev-vdW-DF2": 1.1, "HSE06+D3(BJ)": 0.84}, {"member": "5 atoms", "note": "Its own record lists doubts.", "r²SCAN+rVV10": 0.7, "rev-vdW-DF2": 0.6}, {"member": "6 atoms", "note": "Its own record lists doubts.", "r²SCAN+rVV10": 0.75, "PBEsol": 0.77, "rev-vdW-DF2": 0.59, "HSE06+D3(BJ)": 0.84}], "agreement": {"margin": 0.05, "all methods": {"on_each_member's_sign": {"agree": 3, "disagree": 0}, "on_each_pair's_order": {"agree": 1, "disagree": 0, "too_close_to_tell": 2}}, "rev-vdW-DF2 against r²SCAN+rVV10": {"on_each_member's_sign": {"agree": 3, "disagree": 0}, "on_each_pair's_order": {"agree": 2, "disagree": 0, "too_close_to_tell": 1}, "mean_difference": -0.03, "mean_absolute_difference_as_percent_of_the_mean_size": 18.1, "mean_absolute_difference_in_changes_between_members_as_percent_of_their_mean_size": 143.5}, "PBEsol against r²SCAN+rVV10": {"on_each_member's_sign": {"agree": 2, "disagree": 0}, "on_each_pair's_order": {"agree": 1, "disagree": 0}, "mean_difference": 0.08, "mean_absolute_difference_as_percent_of_the_mean_size": 9.5, "mean_absolute_difference_in_changes_between_members_as_percent_of_their_mean_size": 66.7}, "HSE06+D3(BJ) against r²SCAN+rVV10": {"on_each_member's_sign": {"agree": 2, "disagree": 0}, "on_each_pair's_order": {"agree": 0, "disagree": 0, "too_close_to_tell": 1}, "mean_difference": 0.0, "mean_absolute_difference_as_percent_of_the_mean_size": 10.7, "mean_absolute_difference_in_changes_between_members_as_percent_of_their_mean_size": 100.0}}}]}